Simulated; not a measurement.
{"formula": "RbEuZrF7", "space_group": "Cmcm", "property": "magnetic ground state among collinear orders", "method": {"name": "r²SCAN", "program": "dft", "known_error": "On compounds whose moments are Eu's in our tests, it told rightly whether a magnet has a net moment or is an antiferromagnet in 40 of 65, gave a net moment to 25 of the 51 antiferromagnets, and gave moments to all 6 that have no magnetic order. Its competing phases and elements may have used any of our builds. Put on one zero, their energies agreed within 0.13 meV per atom in nine of ten, but about one magnetic run in fifty ended in another state."}, "notes": ["The moments are spins alone, and a site's is that within a sphere whose radius is about 0.4 of its atom's shortest bond.", "r²SCAN can make the volume of a compound of divalent Eu 5% too small.", "r²SCAN puts europium's filled 4f states too high, so the real gap may be much wider than r²SCAN's."], "caution": "Some of these results are doubtful; see the notes after them.", "values": {"magnetic_order": "ferromagnetic", "kind_of_order_is_decided_in_this_method": false, "net_moment_μB_per_formula_unit": 7.0, "magnetisation_T": 0.45, "site_moments_μB": {"Eu": 6.69}, "list_of_orders": [{"order": "parallel spins", "energy_meV_per_magnetic_atom": 0}, {"order": "spins opposed in half of the Eu–Eu pairs at 5.88 Å and none at 6.04 Å", "energy_meV_per_magnetic_atom": 0.4}, {"order": "spins opposed in none of the Eu–Eu pairs at 5.88 Å and all at 6.04 Å", "energy_meV_per_magnetic_atom": 0.5}, {"order": "spins opposed in half of the Eu–Eu pairs at 5.88 Å and all at 6.04 Å", "energy_meV_per_magnetic_atom": 0.7}, {"order": "spins opposed in all of the Eu–Eu pairs at 5.88 Å and none at 6.04 Å", "energy_meV_per_magnetic_atom": 0.7}]}, "structure": {"cell": {"a": 7.203, "b": 11.366, "c": 8.781}, "sites": [["Rb", "4a", 0, 0, 0], ["Eu", "4c", 0, 0.3175, 0.25], ["Zr", "4c", 0, 0.7065, 0.25], ["F", "4c", 0, 0.5263, 0.25], ["F", "8f", 0, 0.2799, 0.5198], ["F", "8g", 0.1686, 0.859, 0.25], ["F", "8g", 0.2204, 0.152, 0.25]], "relaxed_in": "r²SCAN", "starting_structure": "a guess, made by putting other elements into another crystal's structure, and relaxing or resizing it with learned potentials"}, "ground_state": {"method": "r²SCAN", "program": "dft", "energy_above_hull_meV_per_atom": 23}, "notes_on_the_results": {"notes": ["By their coarse meshes of k-points, the list's energies can be several meV off.", "The lowest orders that were compared lie within 1 meV per magnetic atom of each other, so in this method the crystal would order only below about 10 K, if at all, unless other pairs of spins couple more strongly.", "The magnetic order is undecided, since the lowest states are too close to rank with confidence. One of them has opposed spins and no net moment, and the values are for another.", "This is the lowest state found from nine collinear starts. The list's distances and energies, per Eu, are from rougher runs with fewer k-points, on the structure relaxed from parallel spins. With the full k-points, and relaxed only where that promised a gain, the best other state lies 0.4 meV per Eu higher. In the rougher runs, an opposed order at +0.9 meV per Eu has a gap in r²SCAN that is 0.05 eV wider than parallel spins'. The list leaves out further states, from +0.8 up."]}}